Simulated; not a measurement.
{"film": "amorphous In–Ga–Zn oxide (In:Ga:Zn = 3:1:1)", "defect": "one added F", "series": "Added F atoms in amorphous In–Ga–Zn oxide (In:Ga:Zn = 3:1:1), from site to site", "method": "Plane-wave PAW DFT in our DFT code, at the one k-point (¼, ¼, ¼) and at the film's own fixed lattice. r²SCAN found the structures, with the middle of a smooth cutoff at 330 eV in the searches and then at 540 eV. HSE06, DD-PBE0 and HISS are single points at those structures, at 510 eV. DD-PBE0 has 1/ε∞ = 0.26 of exact exchange, by the film's calculated ε∞, and HISS is a double range-separated hybrid. An even number of electrons was relaxed without spin, and then tested for a lower magnetic state in r²SCAN, but not in the hybrids. \"HSE06, relaxed\" is no single point, but has each structure converged again in HSE06. At each charge DFT relaxed starting structures about the site. Where a first round of those gave a form of the wanted sort, with an even number of electrons, a learned potential proposed more. The lowest form of that sort was taken, which needn't be the lowest in the cell. Where hops were searched, it then settled, step by step, into any lower minimum that it reaches with its charge kept, either over less than 0.2 eV or, if that minimum is no hop away, by a way no higher than its lowest hop. The film wasn't annealed about it. Only the ion F⁻ was searched, between the film's atoms or in the place of an O that it pushes out. The first starts lay within about 3.5 Å of the chosen O, and were followed wherever they relaxed to. A hop moves the defect by over 1.5 Å, or changes which anions are bonded to each other. It keeps its charge all the way, and in r²SCAN has a barrier back of at least 0.15 eV. Ways on which the charge leaves for a band weren't aimed at, and don't count. A move of under 2.5 Å counts only if the ion both loses a metal and gains one. Changing places with an O was hardly searched. A hop may only cross the void that it's in, and leaving that can take several times as much, so the lowest doesn't show how mobile it is. A hop's barrier is r²SCAN's highest saddle over the start, with no zero-point energy or correction for images. Where it has several, those within 0.1 eV of that one were tested too, and some lower ones, as where its prefactor is large. Its rate adds the waiting time over any of them that lengthens the wait by a quarter or more in some method. An untested one may still be the slowest. A rate is along that one way, and counts no time in any minimum but the start. A hop's end may fall further. A single hop may be undone, so these aren't the activation energies of diffusion. Climbing-image nudged elastic bands (NEBs) ran towards the likeliest neighbouring minima. A saddle was sought at each hump, and any that converged was relaxed down both sides, until saddles, or NEBs with no hump, joined the two ends, or a few rounds had run. The lowest hops found are given, with each sort of end in turn. Rates are from harmonic transition-state theory with quantum modes and no thermal expansion, times Skodje and Truhlar's tunnelling factor for a parabolic barrier. A prefactor is one saddle's rate divided by exp(−barrier/kT), so it includes the zero-point energy, which the barrier leaves out. Every method's rate has r²SCAN's prefactor, in which any other mode within 15 cm⁻¹ of zero counts as 15. The modes are the whole cell's, at the lower cutoff. Structures and charges are r²SCAN's. A way that was still unjoined after a few rounds of NEBs was dropped, unless those put it under every joined hop, in which case more were run. In, Ga and Zn count as bonded to O, F or N within 2.65, 2.35 and 2.5 Å, and to Cl within 0.35 more. Two anions are bonded within 2.1 Å, or 2.3 with Cl. A metal's count of O leaves out an added O₂. Its bond to O is broken or made if it passes that length by 0.15 Å on both sides.", "film's_making": "The film is modelled by 8 cubic, periodic and stoichiometric cells of 168 atoms, with no surface and no hydrogen of their own. A learned potential cooled each from a melt, at 10 K/ps from 1,900 to 700 K, at no pressure. r²SCAN relaxed the cells to zero pressure, though a cube keeps a shear stress of about 1 GPa, and aged them: it put a vacancy (neutral, and +2) or a proton at each O, or a hydride beside each metal atom, relaxed, undid that and relaxed again, and kept any form that was over 0.04 eV lower with no O–O or metal–metal bond. A wider search can still find lower ones. A sputtered or ALD film isn't made so, and its structure may differ.", "known_errors": "At 14 sites of seven such defects in two compositions, r²SCAN's search was repeated with about twice the starts and paths. Two, of F and Cl in an O's place, found lower starts and hadn't ended. Of the others' 14 lowest barriers, eight stayed within 0.05 eV, and six fell, by 3 to 23%, so a lower hop is often missed. Converged again in cells four times as large, in r²SCAN at the lower cutoff, 13 barriers moved by 0.06 eV (root mean square; 4% of their mean), and one of them by about 20%. Another, which moves 26 atoms, didn't converge there. At the same structures, 94 r²SCAN barriers, none of them O₂'s, differed in VASP by 0.05 eV (root mean square; 4% of their mean), and the oxide ion's by 9%. Against the RPA at the same structures, 131 barriers of F, Cl, N₂ and the oxide ion differed by 8% in r²SCAN, 4% in HSE06, 5% in DD-PBE0 and 14% in HISS (root mean squares, over their mean of 1.3 eV). These defects' prefactors weren't tested, and nor was the harmonic approximation.", "lab_check": "We know of no measured barrier or rate that is surely this defect's, so these values are unchecked.", "cell": {"atoms": "In42 Ga14 Zn14 O98", "side_Å": 13.0, "film's_density_g/cm³": 6.27}, "site": "cell 3, site 118, an O that was chosen at random, apart from its cell's others", "charges": [{"charge": "−1", "start": {"it_is": "a fluoride ion", "its_anions": [{"atom": "F", "its_metals_(and_how_many_O_each_has)": "Ga at 2.11 Å (4 O), In at 2.32 Å (5 O), In at 2.39 Å (6 O)", "Bader_charge_e": -0.81}]}, "search": "21 relaxations at neighbouring places, 24 NEBs and 27 saddles, some of which may be the same", "hops": [{"hop": "F moves to another place", "its_move_Å": 3.04, "its_metals": {"kept": "none", "lost": "In2Ga", "gained": "In3Ga"}, "saddles_on_the_way": 1, "film's_change": {"furthest_move": "F by 3.04 Å", "move_over_0.5_Å": "1 F and 2 O", "bonds_broken": "3 In–O", "bonds_made": "1 In–O and 1 Zn–O"}, "saddle": {"its_unstable_mode_moves_most": "F", "its_anions": [{"atom": "F", "its_metals_(and_how_many_O_each_has)": "Ga at 1.91 Å (4 O), In at 2.50 Å (5 O)", "Bader_charge_e": -0.81}], "atoms_within_3.5_Å_of_the_moving_F_xyz": "F 0.00 0.00 0.00; Ga 1.75 -0.01 -0.77; In -1.54 -1.61 1.12; O 1.26 1.83 -1.18; O -0.02 -0.99 2.35; O -2.25 -1.08 -0.72; O 1.32 -1.52 -1.82; O 2.63 -0.19 0.87; In 0.87 2.81 0.64; In -1.09 -1.68 -2.32; Ga -0.59 0.61 3.00; O -2.15 1.16 2.26; Zn 0.23 1.82 -2.78; O 0.68 1.94 2.65; O -0.78 0.16 -3.27; O 0.05 -3.28 0.92", "imaginary_wavenumber_cm⁻¹": 62}, "end": {"it_is": "a fluoride ion", "its_anions": [{"atom": "F", "its_metals_(and_how_many_O_each_has)": "Ga at 2.03 Å (4 O), In at 2.33 Å (5 O), In at 2.44 Å (5 O), In at 2.51 Å (5 O)", "Bader_charge_e": -0.81}]}, "end_over_the_start_eV": {"r²SCAN": 0.07, "HSE06": 0.07, "DD-PBE0": 0.07, "HISS": 0.05}, "barrier_eV": {"r²SCAN": 0.3, "HSE06": 0.31, "DD-PBE0": 0.31, "HISS": 0.34}, "barrier's_range_across_methods": {"eV": 0.05, "percent_of_their_mean": 15}, "zero-point_change_eV": -0.01, "rates": {"100 °C": {"prefactor_THz": 11.0, "log10_of_the_rate_per_second": {"r²SCAN": 9.0, "HSE06": 8.9, "DD-PBE0": 8.8, "HISS": 8.4}, "range_in_decades": 0.6}, "250 °C": {"prefactor_THz": 11.0, "log10_of_the_rate_per_second": {"r²SCAN": 10.2, "HSE06": 10.1, "DD-PBE0": 10.0, "HISS": 9.7}, "range_in_decades": 0.5}, "400 °C": {"prefactor_THz": 11.0, "log10_of_the_rate_per_second": {"r²SCAN": 10.8, "HSE06": 10.7, "DD-PBE0": 10.7, "HISS": 10.5}, "range_in_decades": 0.4}}}, {"hop": "F moves to another place", "its_move_Å": 3.44, "its_metals": {"kept": "none", "lost": "In2Ga", "gained": "In2Zn"}, "saddles_on_the_way": 1, "film's_change": {"furthest_move": "F by 3.44 Å", "move_over_0.5_Å": "1 F, 5 O, 1 Zn and 1 Ga", "bonds_broken": "2 In–O and 1 Zn–O", "bonds_made": "3 In–O, 2 Ga–O and 1 Zn–O"}, "saddle": {"its_unstable_mode_moves_most": "F", "its_anions": [{"atom": "F", "its_metals_(and_how_many_O_each_has)": "In at 2.17 Å (6 O), Zn at 2.21 Å (4 O)", "Bader_charge_e": -0.8}], "atoms_within_3.5_Å_of_the_moving_F_xyz": "F 0.00 0.00 0.00; In -0.65 1.42 1.51; Zn -0.40 1.67 -1.39; O 1.02 2.31 0.05; O -1.98 1.76 -0.17; O -0.24 -0.20 2.77; O -0.23 -2.68 -0.73; In 2.79 1.34 0.58; O 3.06 0.06 -1.08; O 0.64 1.38 -2.97; Ga 1.37 -0.93 2.97; O -2.54 0.54 2.30; In 0.30 -3.28 1.13", "imaginary_wavenumber_cm⁻¹": 58}, "end": {"it_is": "a fluoride ion", "its_anions": [{"atom": "F", "its_metals_(and_how_many_O_each_has)": "Zn at 2.04 Å (4 O), In at 2.25 Å (5 O), In at 2.49 Å (6 O)", "Bader_charge_e": -0.8}]}, "end_over_the_start_eV": {"r²SCAN": -0.16, "HSE06": -0.08, "DD-PBE0": -0.07, "HISS": 0.02}, "barrier_eV": {"r²SCAN": 0.57, "HSE06": 0.51, "DD-PBE0": 0.51, "HISS": 0.46}, "barrier's_range_across_methods": {"eV": 0.11, "percent_of_their_mean": 22}, "zero-point_change_eV": 0.0, "rates": {"100 °C": {"prefactor_THz": 20.0, "log10_of_the_rate_per_second": {"r²SCAN": 5.5, "HSE06": 6.5, "DD-PBE0": 6.4, "HISS": 7.0}, "range_in_decades": 1.5}, "250 °C": {"prefactor_THz": 22.0, "log10_of_the_rate_per_second": {"r²SCAN": 7.8, "HSE06": 8.4, "DD-PBE0": 8.4, "HISS": 8.9}, "range_in_decades": 1.1}, "400 °C": {"prefactor_THz": 22.0, "log10_of_the_rate_per_second": {"r²SCAN": 9.0, "HSE06": 9.6, "DD-PBE0": 9.5, "HISS": 9.9}, "range_in_decades": 0.8}}}], "barriers_of_the_other_hops_that_were_found,_in_r²SCAN_at_the_lower_cutoff_eV": [1.18, 1.24, 1.32, 1.56], "notes": ["r²SCAN's search also met a minimum 0.15 eV under the start, with the defect 3.4 Å away and 8 of the atoms moved by over 0.5 Å.", "At the start, relaxing in HSE06 led to another structure, with a move of 0.8 Å, so that has no value."]}], "note_on_the_runs": "A run of rough relaxations has up to four, with the time of all and the steps of the longest.", "run_times": ["rough r²SCAN relaxations of a search, in our DFT code, 6 runs (169 atoms): 73 to 1,161 s each on 4 vCPUs (AMD EPYC, Intel Xeon).", "rough r²SCAN bands, with their saddles and descents, in our DFT code, 24 runs (169 atoms): 238 to 4,845 s each on 4 vCPUs (AMD EPYC, Intel Xeon).", "r²SCAN saddle search and single point, in our DFT code, 2 runs (169 atoms): 294 to 312 s each on 8 vCPUs (AMD EPYC).", "single points in HSE06, DD-PBE0, HISS, with the search for lower states, in our DFT code, 4 runs (169 atoms): 44 to 63 s each on one H100.", "HSE06 saddle search and single point, in our DFT code, 2 runs (169 atoms): 32 to 37 s each on one H100.", "r²SCAN relaxation and single point, in our DFT code, 2 runs (169 atoms): 282 to 333 s each on 8 vCPUs (AMD EPYC, Intel Xeon).", "HSE06 relaxation and single point, in our DFT code, 2 runs (169 atoms): 26 to 30 s each on one H100.", "the whole cell's rough r²SCAN force constants, by finite differences, in our DFT code, 3 runs (169 atoms): 203 to 226 s each on one H100."]}